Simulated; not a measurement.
{"formula": "La2Al3Sn3", "space_group": "Pmmm", "property": "plasma frequency and Fermi velocity", "method": {"name": "r²SCAN", "program": "The DFT code and BoltzTraP2 26.3.1", "known_error": "In our tests on 28 metals, its plasma frequencies missed the measured ones by 13% in the median and were mostly too high, most of all in the magnets Fe and FeSn, at 1.7 and 2.6 times the measured."}, "notes": ["BoltzTraP2 interpolated the bands from 3270 irreducible k-points. The sums over the Fermi surface are at 300 K, without spin–orbit coupling. The plasma frequency is Drude's, unscreened. All electrons are taken to have one mean free path λ, which isn't calculated. Correlations that make electrons heavier are left out."], "structure": {"cell": {"a": 4.569, "b": 4.586, "c": 9.52}, "sites": [["La", "2q", 0, 0, 0.2478], ["Al", "1b", 0.5, 0, 0], ["Al", "2t", 0.5, 0.5, 0.2181], ["Sn", "1d", 0.5, 0, 0.5], ["Sn", "1e", 0, 0.5, 0], ["Sn", "1g", 0, 0.5, 0.5]], "relaxed_in": "r²SCAN", "starting_structure": "a guess, made by putting other elements into another crystal's structure, and relaxing or resizing it with learned potentials"}, "values": {"plasma_frequency_eV": 5.76, "rms_fermi_velocity_1e5_m_per_s": 7.82, "resistivity_times_mean_free_path_1e-16_ohm_m2": 12.6, "lowest_plasma_frequency_eV": 5.13, "highest_plasma_frequency_eV": 6.25, "resistivity_times_mean_free_path_along_best_axis_1e-16_ohm_m2": 11.2, "resistivity_times_mean_free_path_along_worst_axis_1e-16_ohm_m2": 14.5}, "ground_state": {"method": "r²SCAN", "program": "dft", "energy_above_hull_meV_per_atom": 109, "magnetic_order": "none"}, "notes_on_the_results": {"notes": ["The plasma frequency is 6.25 eV along a, 5.82 along b and 5.13 along c, with a root mean square of 5.76. On their own k-mesh, these sums have 0.52 states per eV and atom at the Fermi level.", "The resistivity times λ is 11.2 × 10⁻¹⁶ Ω m² along a, 12.7 along b and 14.5 along c, with a harmonic mean of 12.6."]}, "run_times": {"this_property": ["r²SCAN single point with band energies (8 atoms, 216 k-points, bands at 80 k-points): 19 s on 4 vCPUs (Intel Xeon).", "r²SCAN single point with band energies, 9 runs (8 atoms, 216 k-points): from 8 s (bands at 320 k-points) to 31 s (bands at 1,635 k-points) on 16 vCPUs, summing to 2.6 min.", "BoltzTraP2, band interpolation and Boltzmann transport, 4 runs (8 atoms, 5 bands): from 5 s (80 irreducible k-points) to 13 s (1,210 irreducible k-points) on 4 vCPUs (AMD EPYC), summing to 32 s.", "BoltzTraP2, band interpolation and Boltzmann transport (8 atoms, 5 bands, 3,270 irreducible k-points): 32 s on 32 vCPUs (AMD EPYC).", "Together these used 62 vCPU-minutes."]}}